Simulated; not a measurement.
{"formula": "ZnS2O7", "space_group": "P-1", "property": "elastic stiffness", "method": {"name": "r²SCAN, from the stresses under strains of about 1% with the atoms relaxed, at 0 K", "program": "dft", "known_error": "In our tests of r²SCAN on semiconductors and insulators without moments, the bulk modulus was typically 6% from the measured one (167 crystals), and the shear modulus 4%, mostly too high (57)."}, "notes": ["The constants are the independent ones, in Voigt's notation, with x along a and y in the plane of a and b.", "The first three moduli are a polycrystal's, as Hill's means of Reuss's and Voigt's bounds, and they give the sound speeds and the Debye temperature. The hydrostatic bulk modulus is a single crystal's, in the limit of zero pressure. The minimum conductivity is Cahill's estimate of what vibrations alone would carry in the same solid fully disordered, at high temperature, and isn't the crystal's.", "An elastically stable crystal can still have unstable vibrations.", "The remaining notes are on the crystal's structure and ground state.", "The gap in r²SCAN is typically 20 to 30% too narrow, by our tests."], "caution": "Some of these results are doubtful; see the notes after them.", "structure": {"cell": {"a": 4.872, "b": 7.019, "c": 8.162, "alpha": 93.37, "beta": 94.23, "gamma": 107.41}, "sites": [["Zn", "1a", 0, 0, 0], ["Zn", "1h", 0.5, 0.5, 0.5], ["S", "2i", 0.0259, 0.6528, 0.2732], ["S", "2i", 0.3626, 0.7445, 0.8147], ["O", "2i", 0.0977, 0.8241, 0.1778], ["O", "2i", 0.1425, 0.8444, 0.8191], ["O", "2i", 0.1228, 0.3228, 0.5833], ["O", "2i", 0.2654, 0.5736, 0.3048], ["O", "2i", 0.2092, 0.5135, 0.8567], ["O", "2i", 0.4131, 0.1934, 0.0498], ["O", "2i", 0.4609, 0.7342, 0.6521]], "relaxed_in": "r²SCAN", "starting_structure": "a guess, made by putting other elements into another crystal's structure, and relaxing or resizing it with learned potentials"}, "values": {"bulk_modulus_GPa": 32.9, "shear_modulus_GPa": 20.9, "young_modulus_GPa": 51.8, "poisson_ratio": 0.24, "elastically_stable": true, "elastic_constants_GPa": {"C11": 88.6, "C12": 23.7, "C13": 23.7, "C22": 62.9, "C23": 26.8, "C33": 58.3, "C44": 22.4, "C55": 28.2, "C66": 19.3, "C14": -2.7, "C15": -2.6, "C16": -16.1, "C24": -2.1, "C25": -0.6, "C26": -12.8, "C34": -3.4, "C35": -6.0, "C36": -16.2, "C45": -6.1, "C46": -2.2, "C56": 3.3}, "density_g_per_cm3": 3.03, "hydrostatic_bulk_modulus_GPa": 26.1, "bulk_modulus_bounds_GPa": [26.1, 39.8], "shear_modulus_bounds_GPa": [18.8, 23.0], "universal_anisotropy_index": 1.6, "bulk_over_shear_modulus": 1.57, "young_moduli_along_x_y_z_GPa": [70.6, 47.2, 37.9], "linear_compressibilities_along_x_y_z_per_TPa": [9.49, 11.5, 17.3], "longitudinal_sound_speed_km_per_s": 4.48, "transverse_sound_speed_km_per_s": 2.63, "mean_sound_speed_km_per_s": 2.91, "debye_temperature_K": 367, "minimum_lattice_thermal_conductivity_W_per_m_K": 0.97}, "ground_state": {"method": "r²SCAN", "program": "dft", "energy_above_hull_meV_per_atom": 0, "magnetic_order": "none"}, "notes_on_the_results": {"notes": ["The crystal is so anisotropic that its polycrystal's bulk modulus, and what follows from that, is only a rough guide."]}, "run_times": {"this_property": ["r²SCAN relaxation in a fixed cell for the elastic constants, 13 runs (20 atoms, 72 k-points): from 14 s (4 steps) to 36 s (7 steps) on 16 vCPUs (AMD EPYC), summing to 5.1 min."]}}